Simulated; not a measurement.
{"formula": "Ba4Ir3TaO12", "space_group": "R-3m", "property": "Bader charges", "method": {"name": "r²SCAN, with Bader's analysis of the density", "program": "our DFT code", "known_error": "In our tests on over 100 crystals, our DFT code's and VASP's mean charges of an element differed by 0.01 e in the median, and by about 0.3 e at most, in perchlorates, where our DFT code's match a calculation with all the electrons."}, "notes": ["Sites are numbered by element in the order of the structure's list, and are given only where an element's atoms differ by 0.05 e or more.", "A Bader charge is not an oxidation state: in a salt it's usually smaller, and in an alloy it also counts how the atoms share the space.", "Our own script averages the atoms' charges, and gives any maximum of the density on a bond between two like atoms of a non-metal or metalloid to those atoms.", "The values leave out spin–orbit coupling."], "caution": "The crystal's structure or ground state is in some doubt; see the notes after the results.", "values": {"mean_charges_e": {"Ba": 1.63, "Ir": 1.57, "Ta": 2.94, "O": -1.18}, "charges_of_unlike_sites_e": {"O1": -1.1, "O2": -1.26}, "mean_basin_volumes_Å3": {"Ba": 21.8, "Ir": 11.9, "Ta": 9.0, "O": 12.1}}, "structure": {"cell": {"a": 5.784, "c": 28.613}, "sites": [["Ba", "6c", 0, 0, 0.2145], ["Ba", "6c", 0, 0, 0.3706], ["Ir", "3a", 0, 0, 0], ["Ir", "6c", 0, 0, 0.0877], ["Ta", "3b", 0, 0, 0.5], ["O", "18h", 0.1598, 0.8402, 0.9563], ["O", "18h", 0.1632, 0.8368, 0.5394]], "relaxed_in": "r²SCAN", "starting_structure": "a guess, made by putting other elements into another crystal's structure, and relaxing or resizing it with learned potentials"}, "ground_state": {"method": "r²SCAN", "program": "our DFT code", "energy_above_hull_meV_per_atom": 0, "magnetic_order": "none"}, "notes_on_the_results": {"notes": ["The remaining notes are on the crystal's structure and ground state.", "In r²SCAN, a gap as narrow as this crystal's is often half the real one, or less."]}, "run_times": {"this_property": ["Our DFT code, r²SCAN single point with Bader charges (20 atoms, 196 k-points): 24 s on 4 vCPUs (AMD EPYC)."]}}